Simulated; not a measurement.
{"material": "amorphous Al₄₆Si₄₃Y₆Sr₅ oxide", "family": "silicate, aluminate and oxynitride glasses", "design": {"Al": 46, "Mg": 0, "Sr": 5, "La": 0, "Y": 6, "Sc": 0, "Ta": 0, "Ti": 0, "nitrogen": 0}, "nominal_atomic_percent": {"Al": 17.1, "Si": 15.98, "Y": 2.23, "Sr": 1.86, "O": 62.83}, "method": "One small cell of this glass, which a learned potential quenched from the melt. r²SCAN in the DFT code relaxed the atoms without spin, in a cell whose volume the potential had set, and HSE06 was run on the result. A gap lies between a cell's highest filled and lowest empty levels at Γ, so tail and defect states count. The formation energy is from the elements' crystals and O₂ and N₂ molecules, with no correction. The quench is many orders of magnitude faster than any real melt's, and the glass has no hydrogen or pores, so a deposited film may be denser or lighter. This composition may crystallise or unmix when it is really melted.", "check_against_measurements": "None of these values has been checked against measurements.", "atoms_in_the_cell": {"Al": 14, "O": 52, "Si": 13, "Sr": 2, "Y": 2}, "shows_crystalline_order": false, "formation_energy_ev_per_atom": -3.106, "r2scan_gap_ev": 4.484, "hse06_gap_ev": 5.571, "relaxation": {"converged": true, "steps": 7, "energy_change_ev": -0.097, "largest_force_left_ev_per_angstrom": 0.042}, "structure_from_the_learned_potential": {"cubic_cell_side_angstrom": 10.413, "positions_angstrom": {"Al": [[9.039, 10.039, 8.189], [1.385, 7.915, 3.785], [1.427, 9.224, 6.814], [5.514, 2.895, 8.037], [8.679, 7.215, 10.096], [8.165, 0.151, 3.418], [7.896, 3.258, 6.625], [6.997, 5.281, 9.064], [7.472, 5.924, 1.87], [10.235, 1.225, 5.801], [1.482, 3.662, 5.025], [8.97, 5.463, 4.922], [1.284, 5.497, 10.066], [5.18, 4.732, 3.147]], "O": [[3.325, 0.363, 9.829], [2.619, 4.606, 6.029], [5.471, 6.11, 9.213], [7.774, 4.293, 5.231], [4.114, 8.352, 9.329], [8.49, 0.268, 1.685], [4.849, 8.543, 4.078], [7.903, 5.642, 0.146], [6.468, 4.395, 1.839], [5.642, 1.944, 1.556], [1.388, 8.014, 5.554], [3.651, 6.573, 7.307], [9.532, 8.866, 9.49], [4.196, 0.638, 3.351], [2.83, 10.159, 7.212], [0.671, 4.818, 8.586], [8.173, 7.661, 1.385], [3.794, 5.057, 2.203], [4.15, 9.171, 1.437], [0.151, 4.817, 5.279], [1.299, 1.965, 5.284], [1.762, 8.911, 0.2], [0.024, 1.791, 0.597], [6.184, 6.38, 3.188], [7.826, 6.963, 8.431], [0.085, 6.841, 10.256], [4.654, 5.875, 4.947], [1.579, 1.82, 8.433], [8.739, 6.218, 3.273], [8.698, 0.902, 9.34], [6.657, 2.073, 7.004], [7.829, 9.217, 7.205], [10.355, 8.366, 2.928], [2.379, 9.29, 3.34], [7.888, 8.832, 3.727], [6.653, 0.925, 3.893], [4.257, 1.73, 7.898], [9.528, 0.77, 4.285], [5.068, 4.335, 7.157], [5.095, 3.132, 3.862], [10.365, 10.226, 6.964], [7.981, 4.194, 8.121], [1.82, 6.329, 3.287], [9.394, 2.332, 6.828], [5.938, 3.486, 9.712], [1.89, 3.635, 3.349], [1.162, 8.047, 8.144], [6.471, 7.474, 5.897], [2.806, 6.181, 9.721], [1.322, 4.711, 1.144], [8.033, 2.682, 0.656], [9.039, 6.856, 6.112]], "Si": [[7.81, 7.605, 6.895], [4.064, 6.754, 8.941], [5.637, 7.167, 4.519], [2.211, 4.983, 2.469], [0.649, 8.265, 9.66], [3.931, 9.464, 3.028], [5.436, 1.728, 3.179], [3.372, 9.29, 0.003], [6.488, 3.106, 0.79], [2.917, 0.973, 8.332], [8.852, 7.878, 2.884], [8.915, 1.292, 0.54], [4.058, 5.261, 6.378]], "Sr": [[1.154, 1.233, 2.779], [5.578, 0.097, 6.236]], "Y": [[10.176, 2.844, 8.864], [1.034, 6.126, 6.822]]}}, "structure_relaxed_by_dft": {"cubic_cell_side_angstrom": 10.413, "positions_angstrom": {"Al": [[9.048, 10.036, 8.18], [1.396, 7.915, 3.779], [1.422, 9.217, 6.825], [5.494, 2.912, 8.042], [8.685, 7.203, 10.085], [8.173, 0.135, 3.414], [7.878, 3.268, 6.613], [6.994, 5.276, 9.052], [7.467, 5.911, 1.867], [10.227, 1.23, 5.793], [1.507, 3.65, 5.049], [8.98, 5.438, 4.914], [1.305, 5.479, 10.092], [5.183, 4.71, 3.146]], "O": [[3.296, 0.391, 9.834], [2.622, 4.618, 6.066], [5.482, 6.136, 9.243], [7.774, 4.283, 5.207], [4.114, 8.374, 9.32], [8.482, 0.254, 1.683], [4.846, 8.519, 4.05], [7.92, 5.627, 0.137], [6.489, 4.373, 1.849], [5.645, 1.944, 1.559], [1.386, 8.015, 5.554], [3.655, 6.579, 7.34], [9.54, 8.856, 9.492], [4.233, 0.624, 3.37], [2.811, 10.174, 7.235], [0.664, 4.826, 8.612], [8.164, 7.646, 1.379], [3.813, 5.046, 2.186], [4.14, 9.199, 1.429], [0.157, 4.797, 5.309], [1.297, 1.957, 5.282], [1.768, 8.904, 0.194], [10.412, 1.787, 0.561], [6.168, 6.362, 3.18], [7.837, 6.962, 8.414], [0.089, 6.834, 10.277], [4.647, 5.874, 4.955], [1.552, 1.85, 8.425], [8.734, 6.207, 3.267], [8.668, 0.887, 9.32], [6.628, 2.094, 6.995], [7.844, 9.215, 7.177], [10.361, 8.345, 2.917], [2.383, 9.312, 3.358], [7.898, 8.817, 3.725], [6.687, 0.953, 3.901], [4.231, 1.753, 7.886], [9.545, 0.751, 4.268], [5.096, 4.366, 7.159], [5.098, 3.115, 3.876], [10.371, 10.232, 6.969], [7.982, 4.203, 8.106], [1.843, 6.331, 3.294], [9.366, 2.326, 6.819], [5.934, 3.498, 9.712], [1.931, 3.649, 3.379], [1.165, 8.04, 8.152], [6.486, 7.449, 5.879], [2.814, 6.206, 9.769], [1.332, 4.695, 1.171], [8.015, 2.649, 0.63], [9.045, 6.842, 6.096]], "Si": [[7.829, 7.606, 6.874], [4.065, 6.771, 8.97], [5.632, 7.149, 4.512], [2.233, 4.983, 2.482], [0.653, 8.241, 9.667], [3.93, 9.466, 3.023], [5.462, 1.723, 3.176], [3.365, 9.309, 10.405], [6.481, 3.1, 0.778], [2.884, 0.999, 8.336], [8.862, 7.863, 2.869], [8.899, 1.262, 0.52], [4.064, 5.281, 6.402]], "Sr": [[1.131, 1.302, 2.754], [5.52, 0.176, 6.241]], "Y": [[10.139, 2.858, 8.851], [1.017, 6.113, 6.838]]}}, "run_times": ["a learned potential's quench at 7 K/ps in LAMMPS, 4 melts to a run, 4 runs (398 to 403 atoms): 3,331 to 3,599 s each on 4 vCPUs (AMD EPYC).", "a learned potential's quench of 6 small cells in LAMMPS (81 atoms): 350 s on 4 vCPUs (AMD EPYC).", "r²SCAN relaxation, 6 runs (78 to 83 atoms): 27 to 98 s each on 16 vCPUs (Intel Xeon).", "r²SCAN single point, 6 runs (78 to 83 atoms): 8 to 26 s each on 16 vCPUs (Intel Xeon).", "HSE06 single point, 6 runs (78 to 83 atoms): 15 to 53 s each on 16 vCPUs (AMD EPYC, Intel Xeon)."]}